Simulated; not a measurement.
{"formula": "CsLaSe4", "space_group": "P4/nbm", "property": "effective masses", "method": {"name": "r²SCAN+rVV10 without spin–orbit coupling or phonons, as the bare bands' conductivity masses, averaged over each edge's carriers at 300 K", "program": "The DFT code and BoltzTraP2 26.3.1", "known_error": "In our tests against HSE06 with spin–orbit coupling, r²SCAN's mean masses were 8% off for the electrons of 12 semiconductors and 13% off for the holes of nine, which were mostly too light."}, "notes": ["A carrier's mass is the harmonic mean over directions.", "The distance to the next band is the least at one k-point, among the states within 0.1 eV of the edge.", "Values are capped at 50 mₑ. A heavier mass is only rough, and the interpolation's noise can make it far too light.", "Coordinates of k are in the reciprocal axes of the conventional cell.", "The remaining notes are on the crystal's structure and ground state.", "The gap in r²SCAN+rVV10 is typically 20 to 30% too narrow, by our tests."], "structure": {"origin_choice": 2, "cell": {"a": 6.46, "c": 9.04}, "sites": [["Cs", "2a", 0.25, 0.25, 0], ["La", "2b", 0.25, 0.25, 0.5], ["Se", "8m", 0.119, 0.881, 0.2994]], "relaxed_in": "r²SCAN+rVV10", "starting_structure": "a guess, made by putting other elements into a structure that a learned potential had relaxed, and scaling its cell"}, "values": {"electron_mass_mₑ": 0.53, "electron_masses_by_direction_mₑ": {"in the ab plane": 0.38, "along c": 2.6}, "electron_density_of_states_mass_mₑ": 2.0, "effective_density_of_conduction_states_at_300_K_per_cm3": 7.1e+19, "conduction_bottom_at": "near k = (0.28, 0.28, 0)", "distance_to_the_next_conduction_band_eV": 0.2, "hole_mass_mₑ": 0.62, "hole_masses_by_direction_mₑ": {"in the ab plane": 0.41, "along c": "over 50"}, "hole_density_of_states_mass_mₑ": 1.3, "effective_density_of_valence_states_at_300_K_per_cm3": 3.9e+19, "valence_top_at": "Γ", "distance_to_the_next_valence_band_eV": 0.4}, "ground_state": {"method": "r²SCAN+rVV10", "program": "dft", "energy_above_hull_meV_per_atom": 11, "magnetic_order": "none"}, "notes_on_the_results": {"notes": ["Holes, whose edge lies at Γ: 0.41 mₑ in the ab plane and 150 along c, with a harmonic mean of 0.62. Their density-of-states mass, with all bands and valleys, is 1.34 mₑ. At the edge's own wavevector, the next band lies 0.51 eV lower. Among the states within 0.1 eV of the edge, that vertical distance falls to about 0.40 eV."]}, "run_times": {"this_property": ["r²SCAN+rVV10 single point with band energies, 2 runs (12 atoms, 36 k-points): 6 s (bands at 1 k-point) and 19 s (bands at 24 k-points) on 4 vCPUs.", "r²SCAN+rVV10 single point with band energies, 5 runs (12 atoms, 36 k-points): from 11 s (bands at 256 k-points) to 44 s (bands at 244 k-points) on 16 vCPUs, summing to 2.0 min.", "BoltzTraP2, band interpolation and Boltzmann transport (12 atoms, 6 bands, 629 irreducible k-points): 10 s on 4 vCPUs (AMD EPYC).", "Together these used 34 vCPU-minutes."]}}